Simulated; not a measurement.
{"property": "binding of a point defect to a dislocation", "host": "Ta", "host_structure": "bcc", "dislocation": "⟨100⟩ edge dislocation", "burgers_vector": "⟨100⟩, 3.28 Å long", "line": "⟨011⟩", "glide_plane": "{011}", "defect": "Cu in place of Ta", "series": ["Substitutes for Ta, and its vacancy, at the ⟨100⟩ edge dislocation in Ta, by defect", "Cu in place of Ta at the dislocations of Ta, by dislocation", "Substitutional Cu at the ⟨100⟩ edge dislocation in bcc elements, by host"], "definition": "The defect's energy in the perfect crystal less that at its best place found at the core, each over the same cell without it, so that a positive value means attraction. The defect is defined by the atoms added and removed, and may take any shape.", "cell": "A periodic cell of 408 atoms, 9.3 Å long along the line, has two straight dislocations of opposite sign. Each lies 19 Å from the nearest other, and the cell was strained to cancel its mean normal stresses across the line, which leaves shear stresses of up to 0.1 GPa. One dislocation takes the defect.", "method": "Plane-wave PAW DFT in our DFT code, at 0 K, with no vibrations or spin–orbit coupling. Every run has a cutoff of 330 eV (the middle of its fade, and below the program's default for many elements), with our DFT code's larger frozen core for Ta, and Gaussian smearing of 0.25 eV. PBEsol relaxed the structures, at its own lattice. The values in r²SCAN and RPBE are single points on those, scaled to each one's own volume. Each supercell's energy follows our DFT code's search for lower electronic states, magnetic ones included. The reference is a perfect supercell of 252 atoms with the same length along the line. Forces are under 0.02 eV/Å, with the atoms over 11 Å across the line from the defect held, on a 1×1×2 k-mesh that is shifted by a quarter step. Half-shifted meshes of 2×2×7 and 3×3×7 in the two cells, run from the same moments with no new search, change PBEsol's binding by +0.02 eV, which is added to each method's value. They also decide between places within 0.08 eV.", "search": "At the core the learned potential PET-MAD made 47 relaxations, from unlike sites and from random leaps. DFT relaxed 4 structures: the lowest of those and some sites picked for their strain or bonding. The perfect crystal was searched likewise, with 1 in DFT.", "known_errors": "This kind of calculation narrowly missed its check against measurements. r²SCAN gave 9 of 13 bindings within a factor of 1.5 (median error 18%), while H in Al, N in Fe, O in Ta and Ag in Al were 36 to 70% too weak. Differences between like cases had 13 of 16 signs right, but a median error of 53%, where 50% was allowed. That covers only the hosts Al, Fe, Ni, Cu, Ag, Ta and W. In a test with embedded-atom potentials, this cell bound a vacancy 25% more strongly in W and 1% more strongly in Fe than a cell over twice as wide. In 5 DFT repeats, a line at least half as long again changed the binding by 0.015 eV (3%) on average. In 11 random cases, a search twice as wide and from another seed changed none by over 0.03 eV (3%). On nine bindings in Al, Cu, Mo and W, eight of them in smaller cells, r²SCAN in VASP differed by 0.012 eV (2%) on average, and by at most 0.035 eV (9%). On 27 in Al, Nb and Ta it differed by 0.029 eV (4%) on average, and most for Fe, whose moments differed too: by 0.12 eV (14%) in Ta, and by 0.23 eV in Nb, where our DFT code found no binding. In 58 tests of r²SCAN, PBEsol and RPBE on small cells, these settings gave forces within 0.5% of those at 600 eV with the default cores.", "binding_energy_eV": {"PBEsol": 1.62, "r²SCAN": 1.69, "RPBE": 1.47}, "agreement": "All find attraction. They span 0.22 eV, or 14% of their mean size.", "second_code": {"about": "r²SCAN single points on the same structures and k-points, in VASP at 520 eV with its own PAW files and from the same starting moments, without the finer meshes' correction.", "binding_eV": {"VASP": 1.69, "our DFT code": 1.68}}, "by_place": {"about": "PBEsol's binding at each unlike place that it relaxed, on the relaxations' mesh, plus the finer meshes' change of the best place's binding. So the other rows can be 0.1 eV off.", "columns": ["x from the core's middle (Å)", "y", "the clean site's volume (% over the crystal's)", "nearest atoms", "binding (eV)"], "rows": [[0.4, -1.3, -9.6, "11 Ta at 2.57–3.10 Å", 1.62], [-1.2, -1.2, -3.0, "11 Ta at 2.55–3.13 Å", 1.57], [-13.6, -0.2, 0.0, "14 Ta at 2.80–3.31 Å", -0.02, "between the dislocations"], [0.9, 1.8, 23.6, "7 Ta at 2.59–2.99 Å", -0.18]]}, "structures_in_PBEsol": {"about": "Of the main states. Atoms are given in Å from the guest, with z along the line, and at the core y normal to {011}. The crystal's nearest neighbours are 2.84 Å apart. A Löwdin charge depends on its basis, and suits only a comparison of the two places.", "clean_core": {"atoms_unlike_the_crystal's_by_common_neighbour_analysis_in_4.64_ang_of_line": {"other": 10}}, "at_the_core": {"ang_from_the_core's_middle": 1.3, "side": "the extra half-plane's (compressed)", "clean_site's_Voronoi_volume_percent_over_the_crystal's": -9.6, "nearest_atoms": "11 Ta at 2.57–3.10 Å", "ang_off_its_site": 0.14, "host_atoms_that_moved_over_0.3_bonds": 0, "Lowdin_charge_e": 0.71, "moment_added_to_the_cell_muB": 0.0, "atoms": ["Cu 0.00 0.00 0.00", "Ta 1.57 -2.03 0.00", "Ta -1.58 -2.05 0.00", "Ta -1.38 0.34 -2.23", "Ta -1.37 0.34 2.23", "Ta 0.06 2.64 -0.01", "Ta 1.31 0.48 2.26", "Ta 1.30 0.48 -2.27", "Ta 2.75 0.61 0.00", "Ta -2.78 0.60 0.00", "Ta 0.00 -2.07 2.31", "Ta 0.00 -2.07 -2.32", "Ta 3.04 -1.84 2.31", "Ta 3.04 -1.84 -2.32"]}, "in_the_perfect_crystal": {"nearest_atoms": "14 Ta at 2.82–3.29 Å", "ang_off_its_site": 0.0, "host_atoms_that_moved_over_0.3_bonds": 0, "Lowdin_charge_e": 0.68, "moment_added_to_the_cell_muB": 0.0, "atoms": ["Cu 0.00 0.00 0.00", "Ta -1.63 -2.30 0.00", "Ta 1.63 2.30 0.00", "Ta -1.63 2.30 0.00", "Ta 1.63 -2.30 0.00", "Ta -1.62 0.00 -2.31", "Ta 1.62 0.00 2.31", "Ta -1.62 0.00 2.31", "Ta 1.63 0.00 -2.31", "Ta -3.28 0.00 0.00", "Ta 3.29 0.00 0.00", "Ta 0.00 -2.32 -2.33", "Ta 0.00 2.32 2.33", "Ta 0.00 -2.33 2.33", "Ta 0.00 2.33 -2.33"]}}, "run_times": ["PBEsol relaxation of the host alone in the dipole's cell, with a search for lower electronic states, in our DFT code (408 atoms): 94 s on one H100.", "a search of a defect's sites and shapes, with the learned potential PET-MAD, 2 runs (252 to 408 atoms): 81 to 173 s each on 16 vCPUs (AMD EPYC).", "PBEsol relaxation of the defect in the dipole's cell, with a search for lower electronic states, in our DFT code, 4 runs (408 atoms): 95 to 99 s each on one H100.", "PBEsol single point of the host alone in the dipole's cell, on a finer mesh, in our DFT code (408 atoms): 31 s on one H100.", "PBEsol single point of the defect in the dipole's cell, on a finer mesh, in our DFT code, 2 runs (408 atoms): 33 s each on one H100.", "r²SCAN single point of the defect in the dipole's cell, with a search for lower electronic states, in our DFT code (408 atoms): 133 s on one H100.", "r²SCAN single point of the host alone in the dipole's cell, with a search for lower electronic states, in our DFT code (408 atoms): 131 s on one H100.", "RPBE single point of the defect in the dipole's cell, with a search for lower electronic states, in our DFT code (408 atoms): 74 s on one H100.", "RPBE single point of the host alone in the dipole's cell, with a search for lower electronic states, in our DFT code (408 atoms): 87 s on one H100.", "PBEsol relaxation of the host alone in the perfect supercell, with a search for lower electronic states, in our DFT code (252 atoms): 33 s on one H100.", "PBEsol relaxation of the defect in the perfect supercell, with a search for lower electronic states, in our DFT code (252 atoms): 38 s on one H100.", "PBEsol single point of the host alone in the perfect supercell, on a finer mesh, in our DFT code (252 atoms): 27 s on one H100.", "PBEsol single point of the defect in the perfect supercell, on a finer mesh, in our DFT code (252 atoms): 26 s on one H100.", "r²SCAN single point of the defect in the perfect supercell, with a search for lower electronic states, in our DFT code (252 atoms): 56 s on one H100.", "r²SCAN single point of the host alone in the perfect supercell, with a search for lower electronic states, in our DFT code (252 atoms): 57 s on one H100.", "RPBE single point of the defect in the perfect supercell, with a search for lower electronic states, in our DFT code (252 atoms): 33 s on one H100.", "RPBE single point of the host alone in the perfect supercell, with a search for lower electronic states, in our DFT code (252 atoms): 38 s on one H100."]}